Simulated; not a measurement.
{"property": "how strain changes a point defect's energies", "host": "4H-SiC", "formula": "SiC", "defect": "B on a site of Si paired with P on a site of Si", "symbol": "B_Si–P_Si", "method": "Plane-wave PAW DFT, in a supercell of 160 sites with one k-point away from Γ, Gaussian smearing of 0.01 eV and no symmetry, at 0 K and without vibrations, dispersion or spin–orbit coupling. Each charge starts from its own lowest site, structure and spin, which a search of many sites, rebonded shapes and random moves had found in r²SCAN and HSE06, without strain and with an older build. HSE06 relaxed the atoms to 0.005 eV/Å without strain, and to 0.01 at each strain of the series. DD-r²SCAN and r²SCAN each moved the atoms again, without strain. Each method has its own lattice and elastic constants, and its cutoff's middle is 390 eV in HSE06, 450 eV in DD-r²SCAN and 450 eV in r²SCAN. DD-r²SCAN is a dielectric-dependent global hybrid on r²SCAN, whose 15.1% of exact exchange is the inverse of r²SCAN's optical permittivity. G₀W₀ gives only the slope of the host's gap, on r²SCAN's orbitals and lattice and among 6×6×2 k-points. Each relaxed cell was searched for lower electronic states. A strained one starts from the unstrained structure and magnetic order, so another form may come lower under strain. Dipoles come from the stress less the perfect supercell's, averaged over the defect's own symmetry.", "known_error": "Against measurements, and as a share of their mean size, HSE06 missed the volumes of 12 dopants in Si, Ge, GaAs and diamond by 20% on average, the pressure shifts of 16 levels in Si, Ge, GaAs and InP by 19%, and the traceless dipoles of 6 defects in Si and diamond by 26%, with every clear sign right. Most of those levels' shifts are largely the band's own. No other host was checked, and so no oxide or nitride.", "definitions": "Strain and stress are positive in tension. The conventional cell's a lies along x and its b in the plane of x and y, and tensors are listed as xx, yy, zz, yz, xz and xy. The elastic dipole is minus the formation energy's slope in the strain, with the atoms' chemical potentials fixed. The relaxation volume is that energy's slope in the pressure, where 1 Å³ is 6.24 meV/GPa. It's the crystal's change of volume at a fixed number of sites. An atom's listed neighbours are only its nearest, and may leave out bonds that are over about a tenth longer. Under biaxial strain the crystal is a film on the named plane with a free face, and under uniaxial stress a bar along the named direction with free sides, both by linear elasticity. Slopes are for the printed orientation under each equivalent plane or direction. The series takes at each sign the one that lowers the energy most, as if the defect could turn. The values hold only for the printed form and its copies under the host's symmetry. Any form on an unlike site or along an unlike bond (basal instead of along c, or the reverse) wasn't strained, though it can lie close in energy and have slopes of the other sign.", "notes": [], "host_crystal": {"space_group": "P6_3mc", "a_b_c_Å": {"HSE06": [3.073, 3.073, 10.056], "DD-r²SCAN": [3.069, 3.069, 10.048], "r²SCAN": [3.078, 3.078, 10.077]}, "volume_per_atom_Å3": {"HSE06": 10.28, "DD-r²SCAN": 10.25, "r²SCAN": 10.33}, "bulk_modulus_GPa": {"HSE06": 233, "DD-r²SCAN": 235, "r²SCAN": 227}, "elastic_constants_in_HSE06_GPa": {"C11": 528, "C12": 115, "C13": 58, "C33": 577, "C44": 171, "C66": 207}, "band_gap_eV": {"HSE06": 3.15, "DD-r²SCAN": 3.51, "r²SCAN": 2.61}, "gap_under_pressure_meV_per_GPa": {"HSE06": 2.4, "DD-r²SCAN": 3.0, "r²SCAN": 2.2, "G₀W₀": 4.4}}, "states": [{"charge": 0, "net_spin_μB": 0, "structure_in_HSE06": {"point_group_within_0.1_Å": "m", "in_words": "One P has 4 C at 1.81 to 1.84 Å, and lies on a site of Si, which in the perfect crystal has 4 neighbours at a mean 1.88 Å. One B has 4 C at 1.74 to 1.82 Å, and lies on a site of Si, which in the perfect crystal has 4 neighbours at a mean 1.89 Å.", "nearest_atoms_Å": ["P 0.00 0.86 1.25", "B 0.00 -0.86 -1.25", "C 0.00 0.78 -1.82", "C 1.43 -1.71 -1.81", "C -1.43 -1.70 -1.81", "C 0.00 -0.82 0.58", "C 1.48 1.75 0.68", "C -1.48 1.75 0.68", "C 0.00 0.89 3.09"]}, "Bader_charges_and_volumes_in_HSE06": "P +2.50 e and 6.5 Å³; B +1.73 e and 3.4 Å³; the perfect host's C -2.86 e and 16.3 Å³; the perfect host's Si +2.86 e and 4.3 Å³", "elastic_dipole_eV": {"HSE06": [-13.3, -13.6, -12.8, -0.3, 0.0, 0.0], "DD-r²SCAN": [-13.1, -13.4, -12.4, -0.3, 0.0, 0.0], "r²SCAN": [-12.7, -13.0, -12.0, -0.3, 0.0, 0.0]}, "relaxation_volume_Å3": {"HSE06": -9.1, "DD-r²SCAN": -8.8, "r²SCAN": -8.9}, "slopes_of_the_formation_energy": {"meV_per_%_of_biaxial_strain": {"(0 0 1)": {"HSE06": 243, "DD-r²SCAN": 242, "r²SCAN": 235}}, "meV_per_%_of_strain_under_uniaxial_stress": {"[1 0 0]": {"HSE06": 94, "DD-r²SCAN": 95, "r²SCAN": 92}, "[1 1 0], [0 1 0]": {"HSE06": 97, "DD-r²SCAN": 98, "r²SCAN": 95}}}}], "agreement_of_the_methods": "Each of the defect's volumes and slopes has 3 methods. Of the 4 that aren't close to zero, they agree on every sign, and their range is a median 3% of the largest size.", "series_in_HSE06": {"hydrostatic_pressure": {"volume_change_%": [-1.5, 0.0, 1.5], "pressure_GPa": [3.6, 0.0, -3.38], "band_gap_eV": [3.154, 3.146, 3.137], "charge_0": {"change_in_formation_energy_meV": [-202, 0, 194], "mean_distance_from_P_to_its_4_nearest_C_Å": [1.811, 1.82, 1.829], "mean_distance_from_B_to_its_4_nearest_C_Å": [1.755, 1.765, 1.776]}}, "biaxial_strain_on_(0 0 1)": {"strain_%": [-2.0, -1.0, 0.0, 1.0, 2.0], "stress_GPa": [-13.71, -6.58, 0.0, 6.06, 11.62], "volume_change_per_unit_strain": 1.8, "band_gap_eV": [2.986, 3.073, 3.146, 3.145, 3.042], "charge_0": {"change_in_formation_energy_meV": [-516, -251, 0, 235, 455], "mean_distance_from_P_to_its_4_nearest_C_Å": [1.798, 1.809, 1.82, 1.831, 1.842], "mean_distance_from_B_to_its_4_nearest_C_Å": [1.742, 1.753, 1.765, 1.778, 1.79]}}, "uniaxial_stress_along_[1 0 0]_unless_another_is_named": {"strain_%": [-1.0, 0.0, 1.0], "stress_GPa": [-5.12, 0.0, 4.87], "volume_change_per_unit_strain": 0.71, "band_gap_eV": [3.04, 3.146, 3.068], "charge_0": {"direction": ["[1 1 0]", null, "[1 0 0]"], "change_in_formation_energy_meV": [-99, 0, 92], "mean_distance_from_P_to_its_4_nearest_C_Å": [1.815, 1.82, 1.824], "mean_distance_from_B_to_its_4_nearest_C_Å": [1.761, 1.765, 1.77]}}}, "run_times": ["HSE06 relaxation and search for lower states of the perfect supercell, in the DFT code (160 atoms): 23 s on one H100.", "HSE06 relaxation and search for lower states, in the DFT code (160 atoms): 42 s on one H100.", "HSE06 relaxations and searches for lower states under strain of the perfect supercell, in the DFT code, 4 runs (160 atoms): 32 to 58 s each on one H200.", "HSE06 relaxations and searches for lower states under strain, in the DFT code (160 atoms): 112 s on one H100.", "DD-r²SCAN relaxation and search for lower states of the perfect supercell, in the DFT code (160 atoms): 25 s on one H200.", "DD-r²SCAN relaxation and search for lower states, in the DFT code (160 atoms): 31 s on one H100.", "r²SCAN relaxation and search for lower states of the perfect supercell, in the DFT code (160 atoms): 68 s on 8 vCPUs (AMD EPYC).", "r²SCAN relaxation and search for lower states, in the DFT code (160 atoms): 158 s on 8 vCPUs (AMD EPYC)."]}